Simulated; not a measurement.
{"series": "Ordered monolayers: R = pentafluorophenyl; bare Ag(111); 2.78 molecules per nm²", "what_changes": "the head", "about": "These values are gathered from the members' own records, and the series may have further members that aren't given here. A pair of members is compared in the methods that have both. The methods disagree on it if two put it in opposite orders, each by more than any stated margin, and it's otherwise too close to tell if one is within that margin. Signs are counted likewise. A percentage is null where the mean size is within the margin. Agreement between methods doesn't show that they're right.", "quantities": [{"quantity": "the energy of the equation, per molecule, in eV", "methods_and_checks": ["Plane-wave PAW DFT in VASP 6.6.1, at 0 K with no vibrations. rev-vdW-DF2 relaxed the structures, and r²SCAN+rVV10, optB88-vdW and BEEF-vdW are single points on those. These calculations missed our marks against measured monolayers, as their changes of work function are off by 69 to 87%, mostly too negative, and their energies are unchecked. A second, harder search of 55 random layers found a packing over 0.1 eV lower for 3 of them, by up to 0.3 eV (16%). It moved their changes of work function, which depend strongly on the packing, by about 0.14 eV (12%) on average, and by up to 1.6 eV."], "members": [{"member": "R–COOH → RCOO* + ½ H₂", "rev-vdW-DF2": -0.6, "r²SCAN+rVV10": -0.91, "optB88-vdW": -0.89, "BEEF-vdW": -0.44}, {"member": "R–PO(OH)₂ → RPO₃H* + ½ H₂", "rev-vdW-DF2": -1.35, "r²SCAN+rVV10": -1.68, "optB88-vdW": -1.65, "BEEF-vdW": -1.08}, {"member": "R–SH → RS* + ½ H₂", "rev-vdW-DF2": -1.03, "r²SCAN+rVV10": -1.29, "optB88-vdW": -1.21, "BEEF-vdW": -0.71}], "agreement": {"margin": 0.1, "all methods": {"on_each_member's_sign": {"agree": 3, "disagree": 0}, "on_each_pair's_order": {"agree": 3, "disagree": 0}}, "r²SCAN+rVV10 against rev-vdW-DF2": {"on_each_member's_sign": {"agree": 3, "disagree": 0}, "on_each_pair's_order": {"agree": 3, "disagree": 0}, "mean_difference": -0.3, "mean_absolute_difference_as_percent_of_the_mean_size": 30.2, "mean_absolute_difference_in_changes_between_members_as_percent_of_their_mean_size": 9.3}, "optB88-vdW against rev-vdW-DF2": {"on_each_member's_sign": {"agree": 3, "disagree": 0}, "on_each_pair's_order": {"agree": 3, "disagree": 0}, "mean_difference": -0.257, "mean_absolute_difference_as_percent_of_the_mean_size": 25.8, "mean_absolute_difference_in_changes_between_members_as_percent_of_their_mean_size": 16.0}, "BEEF-vdW against rev-vdW-DF2": {"on_each_member's_sign": {"agree": 3, "disagree": 0}, "on_each_pair's_order": {"agree": 3, "disagree": 0}, "mean_difference": 0.25, "mean_absolute_difference_as_percent_of_the_mean_size": 25.2, "mean_absolute_difference_in_changes_between_members_as_percent_of_their_mean_size": 21.3}}}, {"quantity": "the change of work function, in eV", "methods_and_checks": ["Plane-wave PAW DFT in VASP 6.6.1, at 0 K with no vibrations. rev-vdW-DF2 relaxed the structures, and r²SCAN+rVV10, optB88-vdW and BEEF-vdW are single points on those. These calculations missed our marks against measured monolayers, as their changes of work function are off by 69 to 87%, mostly too negative, and their energies are unchecked. A second, harder search of 55 random layers found a packing over 0.1 eV lower for 3 of them, by up to 0.3 eV (16%). It moved their changes of work function, which depend strongly on the packing, by about 0.14 eV (12%) on average, and by up to 1.6 eV."], "members": [{"member": "R–COOH → RCOO* + ½ H₂", "rev-vdW-DF2": 0.72, "r²SCAN+rVV10": 0.74, "optB88-vdW": 0.76, "BEEF-vdW": 0.9}, {"member": "R–PO(OH)₂ → RPO₃H* + ½ H₂", "rev-vdW-DF2": 0.72, "r²SCAN+rVV10": 0.72, "optB88-vdW": 0.76, "BEEF-vdW": 0.91}, {"member": "R–SH → RS* + ½ H₂", "rev-vdW-DF2": 0.72, "r²SCAN+rVV10": 0.76, "optB88-vdW": 0.81, "BEEF-vdW": 0.92}], "agreement": {"margin": 0.3, "all methods": {"on_each_member's_sign": {"agree": 3, "disagree": 0}, "on_each_pair's_order": {"agree": 0, "disagree": 0, "too_close_to_tell": 3}}, "r²SCAN+rVV10 against rev-vdW-DF2": {"on_each_member's_sign": {"agree": 3, "disagree": 0}, "on_each_pair's_order": {"agree": 0, "disagree": 0, "too_close_to_tell": 3}, "mean_difference": 0.02, "mean_absolute_difference_as_percent_of_the_mean_size": 2.8, "mean_absolute_difference_in_changes_between_members_as_percent_of_their_mean_size": null}, "optB88-vdW against rev-vdW-DF2": {"on_each_member's_sign": {"agree": 3, "disagree": 0}, "on_each_pair's_order": {"agree": 0, "disagree": 0, "too_close_to_tell": 3}, "mean_difference": 0.0567, "mean_absolute_difference_as_percent_of_the_mean_size": 7.9, "mean_absolute_difference_in_changes_between_members_as_percent_of_their_mean_size": null}, "BEEF-vdW against rev-vdW-DF2": {"on_each_member's_sign": {"agree": 3, "disagree": 0}, "on_each_pair's_order": {"agree": 0, "disagree": 0, "too_close_to_tell": 3}, "mean_difference": 0.19, "mean_absolute_difference_as_percent_of_the_mean_size": 26.4, "mean_absolute_difference_in_changes_between_members_as_percent_of_their_mean_size": null}}}]}